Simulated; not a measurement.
{"formula": "Nb3Ni4As4", "space_group": "Pm", "property": "Bader charges", "method": {"name": "r²SCAN, with Bader's analysis of the density", "program": "our DFT code", "known_error": "In our tests on over 100 crystals, our DFT code's and VASP's mean charges of an element differed by 0.01 e in the median, and by about 0.3 e at most, in perchlorates, where our DFT code's match a calculation with all the electrons."}, "notes": ["Sites are numbered by element in the order of the structure's list, and are given only where an element's atoms differ by 0.05 e or more.", "A Bader charge is not an oxidation state: in a salt it's usually smaller, and in an alloy it also counts how the atoms share the space.", "Our own script averages the atoms' charges, and gives any maximum of the density on a bond between two like atoms of a non-metal or metalloid to those atoms.", "Electrons between the atoms, as in an electride, count as an atom's unless the density has a maximum there."], "structure": {"cell": {"a": 6.256, "b": 3.694, "c": 7.106, "beta": 92.2}, "sites": [["Nb", "1a", 0, 0, 0], ["Nb", "1a", 0.4901, 0, 0.139], ["Nb", "1b", 0.5467, 0.5, 0.4814], ["Ni", "1a", 0.4001, 0, 0.7513], ["Ni", "1a", 0.867, 0, 0.383], ["Ni", "1b", 0.1875, 0.5, 0.2466], ["Ni", "1b", 0.6613, 0.5, 0.8721], ["As", "1a", 0.2365, 0, 0.4485], ["As", "1a", 0.7823, 0, 0.693], ["As", "1b", 0.2795, 0.5, 0.9103], ["As", "1b", 0.8007, 0.5, 0.1922]], "relaxed_in": "r²SCAN", "starting_structure": "a guess, made by putting other elements into another crystal's structure, and relaxing or resizing it with learned potentials"}, "values": {"mean_charges_e": {"Nb": 1.18, "Ni": -0.14, "As": -0.74}, "charges_of_unlike_sites_e": {"Nb1": 1.23, "Nb2": 1.12, "Nb3": 1.2, "Ni1": -0.11, "Ni2": -0.09, "Ni3": -0.23, "Ni4": -0.14, "As1": -0.64, "As2": -0.6, "As3": -0.77, "As4": -0.97}, "mean_basin_volumes_Å3": {"Nb": 14.0, "Ni": 12.0, "As": 18.5}}, "ground_state": {"method": "r²SCAN", "program": "our DFT code", "energy_above_hull_meV_per_atom": 0, "magnetic_order": "none"}, "run_times": {"this_property": ["Our DFT code, r²SCAN single point with Bader charges (11 atoms, 540 k-points): 29 s on 16 vCPUs (AMD EPYC)."]}}